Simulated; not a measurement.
{"material": "Im-3m Nb(110) on Fm-3m RbBr(100)", "family": "metals on semiconductors and insulators", "design": {"substrate": "RbBr", "film": "Nb", "fit": 1}, "method": "One abrupt interface between two stoichiometric slabs in vacuum, at 0 K, with the film strained to the substrate. Indices are on the axes of each space group's standard setting. Each crystal was relaxed beforehand in r²SCAN+rVV10 in VASP. The learned potential PET-MAD ranked its faces and endings, and with D3 chose the arrangement, and but for magnetic metals and some other magnets set the film's thinning and inner displacements and each slab's far face, which DFT holds as they are. r²SCAN+rVV10 in our DFT code (PAW, 480 eV, dipole correction) relaxed up to 6 Å on each side of the interface, and the same atoms of each slab alone, for up to three pairs of endings. The values are those of the pair with the highest work of separation less the cost of its two cuts, which is the potential's less what the bare slabs gain in DFT. Band edges are those of the unstrained bulk crystals in HSE06, plus any spin–orbit shift from r²SCAN in VASP, lined up by the atoms' potentials in each slab's middle, and followed to the interface along any field there.", "check_against_measurements": {"summary": "The barriers were compared with published measurements on 249 pairs, whatever face was measured and with a pair's two barriers related by its measured gap, and were 0.45 eV off for electrons and 0.53 for holes (root mean square), with the largest misses on wide gaps. Their differences between two substrates under one metal beat predicting none, though for electrons only narrowly without the gaps of over 5 eV, but those between two metals on one substrate didn't: they were 0.44 eV off against 0.38, though 70% of those measured at 0.2 eV or more had the right sign. The works were compared with those of 62 pairs, mostly from liquid drops on ceramics or glass and then raised by 28% (the median by which the solid metals' calculated surface energies exceed their liquids' measured surface tensions), and were 0.76 J/m² too high on average, most of all on nitrides, SiC and diamond, and their differences were worse than predicting none (1.04 against 0.54 J/m²). The dipole is unchecked. Where two metals' barriers were calculated to differ by 0.65 eV or more, the measured difference was typically a third of that, so a ranking of metals is the calculation's, and may not hold in real contacts. The 25 electron barriers that were calculated at 0.6 eV or less, with 1.5 eV or more for holes, were 0.5 eV too low on average. About a fifth of the library was added after this comparison: most of its magnets, ordered alloys and semimetals, every crystal of over 24 atoms, and those with Pr, Nd or a noble gas. Eleven electron barriers with those metals, seven of them Cr's, were then 0.77 eV off, or 0.43 without Cr on BN, which was 2.2 eV too low. Three more were stopped unfinished.", "properties": {"electron barrier": {"bar": "missed, with an error in a change of substrate of 0.63 eV, against a bar of 0.40 and 1.31 for predicting no change", "least_change_taken_as_resolved": "0.65 eV"}, "hole barrier": {"bar": "missed, with an error in a change of substrate of 0.80 eV, against a bar of 0.40 and 1.71 for predicting no change", "least_change_taken_as_resolved": "0.8 eV"}}, "failed": {"a barrier's change between two metals on one substrate": "an error of 0.44 eV, against a bar of 0.40 and 0.38 for predicting no change", "work of separation": "an error in a change of 1.04 J/m², against a bar of 0.45 and 0.54 for predicting no change"}}, "known_limit": "Against measurements of liquid metals on crystals with a gap, this method's works of separation did worse than predicting no change. They are those of ideal, clean faces, and can be many times the measured ones, above all on diamond, SiC and nitrides. Our DFT code often warns that a k-mesh, which is shifted off Γ, lacks the crystal's symmetry. For 107 bulk crystals with that warning, the HSE06 gaps were within 0.1 eV of VASP's. Its effect on the slabs is untested.", "warnings": ["Nothing tests how far the two crystals would react in time, or whether this interface could be grown. Other faces, endings or oxygen contents can give very different values."], "caution": "Some of these results are doubtful; see the notes after them.", "substrate": {"formula": "RbBr", "space_group": "Fm-3m", "lattice_lengths_A": [6.857, 6.857, 6.857], "face": "(100)", "cells_in_the_ending": 1, "outer_planes_before_relaxing": "RbBr, RbBr at 3.4 Å", "on_the_relaxed_bare_face": "each element's outermost atom lies at a depth of 0.0 Å for Br and 0.0 Å for Rb", "hse06_gap_eV": 5.36, "r2scan_rvv10_gap_without_spin_orbit_coupling_eV": 4.85, "spin_orbit_coupling_included": true, "bare_ionisation_energy_eV": 6.39, "bare_electron_affinity_eV": 1.03}, "film": {"formula": "Nb", "space_group": "Im-3m", "lattice_lengths_A": [3.294, 3.294, 3.294], "face": "(110)", "cells_in_the_ending": 1, "outer_planes_before_relaxing": "Nb, Nb at 2.3 Å", "note": "The lattice lengths are the unstrained crystal's, and the bare levels the strained film's.", "bare_work_function_eV": 4.66}, "fit": "6 cells of Nb(110) on 2 of RbBr(100), with [1-10] along [011], in 47.0 Å² and 54 atoms; the film is strained by +4.1% and −1.9% in the plane and −1.9% along its normal", "values": {"electron_barrier_eV": 0.73, "hole_barrier_eV": 4.63, "work_of_separation_J_per_m2": 0.46, "shortest_distance_across_A": 2.8, "interface_dipole_eV": 2.91}, "standard_errors": {}, "definitions": {"electron_barrier_eV": "The substrate's conduction edge less the Fermi level.", "hole_barrier_eV": "The Fermi level less the substrate's valence edge.", "work_of_separation_J_per_m2": "The energy to part the interface into two relaxed slabs, with the film still strained.", "shortest_distance_across_A": "The shortest distance between an atom of the substrate and one of the film.", "interface_dipole_eV": "How far joining raises the film's levels against the substrate's, from where a common vacuum level puts them."}, "search": ["the learned potential PET-MAD, with D3's dispersion, relaxed 32 placings, and has a work of separation of 0.35 J/m² for this one", "RbBr ends, before relaxing and in one cell of its face, in RbBr, RbBr at 3.4 Å"], "other_endings": [], "bonding": "shortest distance across 2.80 Å (Nb–Br, the film's atom first); contacts within 1.17 times their covalent radii and 0.7 Å of both atoms' shortest: Nb–Br 8.5 per nm² at 2.80–3.31 Å, Nb–Rb 4.3 per nm² at 3.59–3.60 Å", "structure": {"cell_A": [[4.848, 0.0, 0.0], [0.0, 9.697, 0.0], [0.0, 0.0, 43.2]], "symbols": "Rb Br Rb Br Rb Br Rb Br Rb Br Rb Br Rb Br Rb Br Rb Br Rb Br Rb Br Rb Br Nb Nb Nb Nb Nb Nb Nb Nb Nb Nb Nb Nb Nb Nb Nb Nb Nb Nb Nb Nb Nb Nb Nb Nb Nb Nb Nb Nb Nb Nb", "substrate_atoms": 24, "positions_from_the_learned_potential_A": [[2.42, 2.42, 6.84], [4.85, 9.7, 6.84], [0.01, 0.01, 10.26], [2.42, 2.42, 10.27], [2.42, 2.42, 13.7], [0.0, 0.0, 13.7], [0.0, 0.0, 17.13], [2.42, 2.42, 17.13], [2.41, 2.46, 20.5], [4.83, 9.69, 20.67], [4.83, 0.12, 23.99], [2.4, 2.46, 23.97], [2.42, 7.27, 6.84], [4.85, 4.85, 6.84], [0.01, 4.86, 10.26], [2.42, 7.27, 10.27], [2.42, 7.27, 13.7], [-0.0, 4.85, 13.7], [-0.0, 4.85, 17.13], [2.42, 7.27, 17.13], [2.41, 7.3, 20.45], [4.83, 4.92, 20.68], [4.83, 4.78, 24.0], [2.41, 7.33, 25.07], [4.81, 0.88, 36.36], [4.81, 2.5, 34.17], [4.81, 0.89, 31.86], [4.81, 2.5, 29.58], [4.82, 0.89, 27.48], [2.39, 2.5, 36.36], [2.39, 4.12, 34.17], [2.39, 2.5, 31.86], [2.39, 4.1, 29.56], [2.38, 2.49, 27.12], [4.81, 4.11, 36.36], [4.81, 5.73, 34.17], [4.81, 4.12, 31.86], [4.81, 5.74, 29.55], [4.82, 4.09, 27.48], [2.39, 5.73, 36.36], [2.39, 7.35, 34.17], [2.39, 5.73, 31.86], [2.39, 7.35, 29.52], [2.39, 5.66, 27.34], [4.81, 7.34, 36.36], [4.81, 8.97, 34.17], [4.81, 7.35, 31.86], [4.81, 8.95, 29.55], [4.82, 7.34, 27.28], [2.39, 8.96, 36.36], [2.39, 0.88, 34.17], [2.39, 8.97, 31.86], [2.39, 0.9, 29.56], [2.39, 9.01, 27.34]], "relaxed_positions_A": [[2.42, 2.42, 6.84], [4.85, 9.7, 6.84], [0.01, 0.01, 10.26], [2.42, 2.42, 10.27], [2.42, 2.42, 13.7], [0.0, 0.0, 13.7], [0.0, 0.0, 17.13], [2.42, 2.42, 17.13], [2.42, 2.44, 20.44], [4.84, 9.64, 20.59], [4.84, 0.26, 24.14], [2.42, 2.47, 23.61], [2.42, 7.27, 6.84], [4.85, 4.85, 6.84], [0.01, 4.86, 10.26], [2.42, 7.27, 10.27], [2.42, 7.27, 13.7], [0.0, 4.85, 13.7], [0.0, 4.85, 17.13], [2.42, 7.27, 17.13], [2.42, 7.29, 20.56], [4.84, 4.94, 20.59], [4.84, 4.67, 24.14], [2.44, 7.33, 25.35], [4.81, 0.86, 36.58], [4.81, 2.48, 34.4], [4.81, 0.86, 32.09], [4.81, 2.48, 29.87], [4.81, 0.86, 27.69], [2.39, 2.47, 36.58], [2.39, 4.09, 34.4], [2.39, 2.48, 32.09], [2.39, 4.08, 29.85], [2.38, 2.48, 27.57], [4.81, 4.09, 36.58], [4.81, 5.71, 34.4], [4.81, 4.09, 32.09], [4.81, 5.73, 29.8], [4.81, 4.09, 27.69], [2.39, 5.7, 36.58], [2.39, 7.32, 34.4], [2.39, 5.71, 32.09], [2.39, 7.33, 29.75], [2.38, 5.62, 27.56], [4.81, 7.32, 36.58], [4.81, 8.94, 34.4], [4.81, 7.33, 32.09], [4.81, 8.92, 29.8], [4.81, 7.33, 27.55], [2.39, 8.94, 36.58], [2.39, 0.86, 34.4], [2.39, 8.94, 32.09], [2.39, 0.87, 29.85], [2.38, 9.04, 27.56]], "largest_force_eV_per_A": 0.042}, "notes_on_the_results": {"warnings": ["The joined cell has rearranged, moving an atom of Br in RbBr by 1.4 Å, and another search could end elsewhere."]}, "run_times": ["structure search with the learned potential PET-MAD and D3 (54 atoms): 97 s on 16 vCPUs (AMD EPYC).", "r²SCAN+rVV10 potentials and edges of a bulk crystal in our DFT code (2 atoms): 4 s on 16 vCPUs (AMD EPYC).", "HSE06 band edges of a bulk crystal in our DFT code (2 atoms): 5 s on 16 vCPUs (AMD EPYC).", "r²SCAN+rVV10 relaxation of a slab in our DFT code, 3 runs (24 to 54 atoms): 17 to 258 s each on 16 vCPUs (AMD EPYC, Intel Xeon).", "r²SCAN+rVV10 single point of a slab in our DFT code, 3 runs (24 to 54 atoms): 25 to 77 s each on 16 vCPUs (AMD EPYC)."]}